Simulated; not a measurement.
{"series": "In clusters on θ-TaN(0001), with a full layer of NH in the places of the next N", "what_changes": "the number of atoms", "about": "These values are gathered from the members' own records, and the series may have further members that aren't given here. A pair of members is compared in the methods that have both. The methods disagree on it if two put it in opposite orders, each by more than any stated margin, and it's otherwise too close to tell if one is within that margin. Signs are counted likewise. A percentage is null where the mean size is within the margin. Agreement between methods doesn't show that they're right.", "quantities": [{"quantity": "heaped less flat, for the whole cluster (positive if flat is lower), in eV", "methods_and_checks": ["Slab DFT in our DFT code, on the lowest flat and heaped clusters that a search with learned potentials and DFT found. Each semilocal method relaxed those, and any hybrid's or VASP's values are single points. A positive binding is a gain. One that breaks or much stretches a bond of the slab counts as reacted, and is used only where no other was found, or where most clusters react. A cluster is heaped if an atom sits on top of others, or stands over 1.2 Å above one and clearly further from the slab, so an upright one counts. Any other is called flat, and can be tilted, puckered or even three-dimensional. Either may be a saddle. This method missed our own marks against measurements. In r²SCAN+rVV10, dimers' binding on metals had a median error of 47% (0.09 eV; always guessing the measured median gives 34%), too strong in 6 of 14, with the right sign in 10 of 11 changes over 0.1 eV. Lone atoms' binding, nearly all on metals, had a median error of 26% (0.53 eV; always guessing the measured median gives 15%), too strong in 21 of 26, with the right sign in 48 of 62 changes over 0.1 eV. Whether the flat cluster of six is the lower gave the observed wetting in 50 of 59 pairs, and wrongly said 'wets' in 9 and 'does not wet' in 0, while guessing that metals alone are wetted gets 50. No nitride, silica or passivated face was among these. The search can miss a form's lowest cluster, and the slab, its mesh or a sheet's cell can be too small. A search of twice the effort from another seed, on 25 random pairs whose surface mostly stays intact, ended over 0.1 eV lower for 8 of 129 structures and as much higher for 1 (by at most 1.2 eV, or 11% of that one's binding against free atoms). It found 6 forms that the first hadn't, and missed 3. With a denser mesh (and a metal one layer thicker) or a wider sheet, the binding per atom of 12 clusters of four against free atoms moved by at most 0.09 eV (2%). Heaped less flat moved by at most 0.11 eV (10% of its mean size), but for one case whose new search missed the lowest heap, by 2.0 eV."], "members": [{"member": "2 atoms", "note": "Its own record lists doubts.", "PBEsol": 0.79, "r²SCAN+rVV10": 0.87}, {"member": "3 atoms", "note": "Its own record lists doubts.", "PBEsol": 0.21, "r²SCAN+rVV10": 0.22, "RPBE": -0.1}, {"member": "4 atoms", "note": "Its own record lists doubts.", "PBEsol": -0.01, "r²SCAN+rVV10": -0.01}]}, {"quantity": "binding of the last atom, against a lone adatom, in eV", "methods_and_checks": ["Slab DFT in our DFT code, on the lowest flat and heaped clusters that a search with learned potentials and DFT found. Each semilocal method relaxed those, and any hybrid's or VASP's values are single points. A positive binding is a gain. One that breaks or much stretches a bond of the slab counts as reacted, and is used only where no other was found, or where most clusters react. A cluster is heaped if an atom sits on top of others, or stands over 1.2 Å above one and clearly further from the slab, so an upright one counts. Any other is called flat, and can be tilted, puckered or even three-dimensional. Either may be a saddle. This method missed our own marks against measurements. In r²SCAN+rVV10, dimers' binding on metals had a median error of 47% (0.09 eV; always guessing the measured median gives 34%), too strong in 6 of 14, with the right sign in 10 of 11 changes over 0.1 eV. Lone atoms' binding, nearly all on metals, had a median error of 26% (0.53 eV; always guessing the measured median gives 15%), too strong in 21 of 26, with the right sign in 48 of 62 changes over 0.1 eV. Whether the flat cluster of six is the lower gave the observed wetting in 50 of 59 pairs, and wrongly said 'wets' in 9 and 'does not wet' in 0, while guessing that metals alone are wetted gets 50. No nitride, silica or passivated face was among these. The search can miss a form's lowest cluster, and the slab, its mesh or a sheet's cell can be too small. A search of twice the effort from another seed, on 25 random pairs whose surface mostly stays intact, ended over 0.1 eV lower for 8 of 129 structures and as much higher for 1 (by at most 1.2 eV, or 11% of that one's binding against free atoms). It found 6 forms that the first hadn't, and missed 3. With a denser mesh (and a metal one layer thicker) or a wider sheet, the binding per atom of 12 clusters of four against free atoms moved by at most 0.09 eV (2%). Heaped less flat moved by at most 0.11 eV (10% of its mean size), but for one case whose new search missed the lowest heap, by 2.0 eV."], "members": [{"member": "2 atoms", "note": "Its own record lists doubts.", "PBEsol": -0.24, "RPBE": -0.26}, {"member": "3 atoms", "note": "Its own record lists doubts.", "PBEsol": -0.27}, {"member": "4 atoms", "note": "Its own record lists doubts.", "PBEsol": -0.35, "RPBE": -0.27}]}]}